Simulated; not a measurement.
{"property": "energy of a planar fault in a random alloy", "host": "Cu", "host_structure": "fcc", "alloy": "Cu(1−x)Ag(x) at x = 0.25", "fault": "midpoint of the slip by 1/6[1 1 -2] on (1 1 1)", "series": ["The midpoint of the slip by 1/6[1 1 -2] on (1 1 1) in fcc Cu(1−x)Ag(x)"], "definition": "The energy is the excess over the same cell before it slips, for each unit of area. The midpoint lies at or near the top of the slip's barrier. It's the mean over six planes, each slipped in turn, with no atoms changing places, and so with no segregation. The alloy is taken as random, in the host's structure, and needn't be stable so.", "method": "r²SCAN, with plane waves and PAW, in a leaning periodic cell of 72 atoms with no vacuum, and one fault in its 13 Å. The cell is a special quasirandom one of our own making, with as many guests in each plane, annealed so that their pairs, and the changes in those on slipping, are near a random alloy's. Its volume and atoms were relaxed. After each slip the atoms and the cell's height relaxed again, with each atomic plane's centre held sideways. The plane waves faded out smoothly about a cutoff of 450 eV, with Gaussian smearing of 0.2 eV, and energies are taken to zero width. It was relaxed on 3×3×2 k-points, and its energy is on 6×6×4. The DFT code's search for lower electronic states ran on each final structure, on the coarser mesh, and included magnetic ones. PBEsol and RPBE repeated every slip as single points on r²SCAN's structures, at 360 and 360 eV. The structures were scaled by 0.997 for PBEsol and 1.027 for RPBE, which brings the pure host to that functional's own volume. There is no spin–orbit coupling, and no vibration or temperature. r²SCAN took 3 such cells, from different seeds, and the energy is their mean. The other methods took the first alone, and add r²SCAN's change from that to the mean. The details below are the first's.", "known_errors": "The energy of slip hasn't been checked against measurements. Denser k-meshes moved three metallic alloys' energies by about 2 mJ/m² or less, which is up to a third of a small one. Six pure metals in this short cell were within 3 mJ/m² of their own records, which is 16% for Ag. Dilute cells from different seeds can be alike, and then understate the error. ", "fault_energy_mJ_per_m2": {"r2SCAN": 128, "PBEsol": 140, "RPBE": 106}, "agreement": "The methods agree on the sign. They span 34, or 27% of their mean size.", "by_cell_r2SCAN_mJ_per_m2": [127, 129, 127], "by_slip_mJ_per_m2": {"r2SCAN": [122, 119, 134, 125, 151, 115], "PBEsol": [134, 131, 143, 136, 161, 131], "RPBE": [102, 98.8, 110, 105, 124, 96.3]}, "standard_deviation_of_single_slips_r2SCAN_mJ_per_m2": 13.1, "at_the_fault_r2SCAN": {"on_the_coarser_mesh_mJ_per_m2": 140, "expansion_along_the_normal_ang": 0.06, "bonds_across_a_plane": {"Ag–Ag": {"count": 2.3, "mean_ang": 2.816}, "Ag–Cu": {"count": 12.3, "mean_ang": 2.716}, "Cu–Cu": {"count": 17.0, "mean_ang": 2.644}}}, "before_the_slip_r2SCAN": {"a_ang": 3.73, "a_over_the_host's": 1.0432, "bonds_in_the_cell": {"Ag–Ag": {"count": 26.0, "mean_ang": 2.741}, "Ag–Cu": {"count": 164.0, "mean_ang": 2.677}, "Cu–Cu": {"count": 242.0, "mean_ang": 2.604}}, "mean_bader_charges_e": {"Ag": -0.12, "Cu": 0.04}, "cell_ang": [[7.913, -4.569, 0.0], [0.0, 9.137, 0.0], [0.0, 0.0, 12.922]], "atoms_ang": ["Ag 1.249 0.767 1.131", "Ag 2.713 3.065 1.085", "Cu 4.047 0.823 1.015", "Cu 5.357 3.091 1.035", "Cu 6.641 0.819 0.973", "Cu -0.073 7.643 1.037", "Cu 1.365 5.285 1.040", "Cu 2.530 -1.632 1.148", "Cu 4.006 5.311 1.109", "Ag 5.325 -1.494 1.073", "Cu 6.551 -3.848 1.091", "Cu 0.012 3.121 1.133", "Cu 2.578 1.581 3.330", "Cu 3.997 3.859 3.298", "Ag 5.249 1.570 3.209", "Cu 6.606 3.899 3.233", "Ag 0.045 6.098 3.112", "Cu 1.218 -0.655 3.272", "Cu 2.690 5.944 3.153", "Ag 3.831 -0.769 3.222", "Cu 5.332 -3.125 3.224", "Cu 6.600 -0.848 3.257", "Cu -0.036 1.580 3.285", "Cu 1.355 3.748 3.243", "Cu -0.047 0.079 5.359", "Cu 1.359 2.227 5.371", "Cu 2.606 0.089 5.406", "Cu 3.939 2.301 5.413", "Cu 5.211 0.007 5.401", "Cu 6.496 2.360 5.387", "Ag -0.015 4.512 5.376", "Ag 1.333 6.901 5.362", "Cu 2.677 4.468 5.365", "Ag 4.016 -2.375 5.398", "Cu 5.300 4.494 5.402", "Cu 6.607 -2.365 5.365", "Cu 1.357 0.690 7.470", "Cu 2.690 3.120 7.455", "Cu 3.874 0.813 7.418", "Cu 5.164 3.098 7.568", "Ag 6.472 0.752 7.588", "Ag -0.056 7.657 7.573", "Cu 1.416 5.322 7.588", "Cu 2.655 -1.516 7.533", "Cu 3.947 5.301 7.577", "Cu 5.281 -1.624 7.505", "Cu 6.500 -3.835 7.514", "Ag 0.084 2.917 7.606", "Ag 2.572 1.669 9.606", "Cu 3.983 3.897 9.702", "Cu 5.276 1.659 9.746", "Cu 6.545 3.787 9.747", "Cu -0.017 6.099 9.726", "Cu 1.269 -0.779 9.673", "Cu 2.638 6.086 9.601", "Ag 3.978 -0.719 9.578", "Cu 5.323 -3.158 9.623", "Ag 6.664 -0.840 9.845", "Cu -0.054 1.346 9.739", "Cu 1.379 3.970 9.749", "Cu -0.084 -0.023 11.824", "Cu 1.244 2.377 11.804", "Ag 2.649 0.077 11.864", "Cu 4.038 2.366 11.816", "Cu 5.343 0.141 11.864", "Cu 6.562 2.301 11.833", "Cu 0.019 4.524 11.949", "Ag 1.276 6.805 11.834", "Cu 2.674 4.503 11.796", "Ag 4.040 -2.367 11.789", "Cu 5.320 4.514 11.857", "Cu 6.704 -2.400 11.922"]}, "run_times": ["r²SCAN relaxation of the perfect crystal, in the DFT code (1 atoms): 12 s on 8 vCPUs (AMD EPYC).", "r²SCAN relaxation and single point of the perfect alloy, in the DFT code, 3 runs (72 atoms): 596 to 611 s each on 16 vCPUs (AMD EPYC).", "r²SCAN relaxation and single point of the alloy, slipped on one plane, in the DFT code, 18 runs (72 atoms): 524 to 769 s each on 16 vCPUs (AMD EPYC).", "PBEsol search for the perfect crystal's volume, in the DFT code (1 atoms): 4 s on 8 vCPUs (AMD EPYC).", "PBEsol single points on r²SCAN's structures, in the DFT code, 7 runs (72 atoms): 175 to 256 s each on 16 vCPUs (AMD EPYC).", "RPBE search for the perfect crystal's volume, in the DFT code (1 atoms): 6 s on 8 vCPUs (AMD EPYC).", "RPBE single points on r²SCAN's structures, in the DFT code, 7 runs (72 atoms): 177 to 186 s each on 16 vCPUs (AMD EPYC)."]}